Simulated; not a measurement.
{"formula": "KNaPo5", "space_group": "Cm", "property": "orbital make-up of the electronic states", "method": {"name": "r²SCAN+rVV10, with Löwdin's projections of the states", "program": "our DFT code", "known_error": "In our tests on 61 crystals, our DFT code and VASP agreed within 0.05 eV on a centre and 1 point on a share nine times in ten, but another choice of orbitals often changes a share by 10 to 60% of itself, and typically moves a centre by 0.1 eV, or by 0.3 for an early metal's d and 0.7 for a metal's p."}, "notes": ["Our DFT code projects the states on free atoms' orbitals, made orthogonal by Löwdin's method, and our own script averages over energy, so counts and shares are approximate.", "A shell's centre is the mean energy of the middle 80% of its filled states, over all its element's atoms, and its marks are the means around their 10% and 90% points. Its count includes its share of the bonds, so a formally empty shell has one too.", "Energies are from the Fermi level, and states are counted down to −17 eV. A shell may have gaps between its marks, so its centre is a mean and needn't be a level. Weight in a distant band can pull a mark far out, and the centre too.", "Densities of states are of both spins, and are converged to about 5%, except beside narrow peaks and in dips. Those at the Fermi level are averaged over about 0.1 eV, so beside a steep edge they take in its tail.", "The empty d shell of K isn't projected on, though those of Ca, Sr and Ba are. So the other atoms' figures take in part of that weight, and can read up to about a fifth higher than they would beside one of those three.", "The rest of the states lies in shells that aren't named, such as most elements' outer s, or in no orbital, as between the atoms. Most metals' empty p shells aren't projected on, so their neighbours' counts and shares take in part of that weight.", "These states are calculated without spin–orbit coupling, which would split Po 6p.", "The remaining notes are on the crystal's structure and ground state.", "Nearly all the compounds of Po from which the hull is built are copies of like elements' compounds, so a missing competing phase is likelier than usual."], "caution": "The crystal's structure or ground state is in some doubt; see the notes after the results.", "values": {"filled_shells": {"K 3p": {"electrons_per_atom": 6.0, "centre_eV": -14.54, "lower_mark_eV": -14.6, "upper_mark_eV": -14.4}, "Po 6p": {"electrons_per_atom": 4.3, "centre_eV": -2.45, "lower_mark_eV": -4.7, "upper_mark_eV": -0.7}}, "states_at_the_fermi_level_per_eV_per_atom": 0.11, "mean_states_per_eV_per_atom_in_ranges_from_the_fermi_level": {"−1.5 to 0 eV": 0.66, "−0.3 to 0 eV": 0.2, "0 to 0.3 eV": 0.15, "0 to 1.5 eV": 0.32}, "shares_at_the_fermi_level_percent": {"Po 6p": 93, "the rest": 7}, "states_at_the_fermi_level_per_eV_per_atom_of_its_element": {"Po 6p": 0.15}}, "structure": {"cell": {"a": 10.906, "b": 8.917, "c": 6.093, "beta": 115.5}, "sites": [["K", "2a", 0, 0, 0], ["Na", "2a", 0.4115, 0, 0.7398], ["Po", "2a", 0.7087, 0, 0.3641], ["Po", "4b", 0.1056, 0.2424, 0.6034], ["Po", "4b", 0.3041, 0.2276, 0.1413]], "relaxed_in": "r²SCAN+rVV10", "starting_structure": "a guess, made by putting other elements into another crystal's structure, with its cell estimated from like compounds, by learned potentials and a fit to DFT's volumes"}, "ground_state": {"method": "r²SCAN+rVV10", "program": "our DFT code", "energy_above_hull_meV_per_atom": 64, "magnetic_order": "none"}, "notes_on_the_results": {"notes": ["Within 1.5 eV of the Fermi level the density of states, per eV and atom and averaged over about 0.1 eV, is highest (0.98) at −1.35 eV. Within 1.5 eV of the Fermi level it is lowest (0.10) at −0.05 eV.", "The remaining notes are on the crystal's structure and ground state.", "The crystal's relaxation moved far from the starting structure.", "Spin–orbit coupling takes the ground state's density of states at the Fermi level from 0.11 to 0.15 per eV per atom."]}, "run_times": {"this_property": ["Our DFT code, r²SCAN+rVV10 single point with density of states (7 atoms, 252 k-points, 1,200-point k-mesh for the density of states): 1.9 min on 16 vCPUs (Intel Xeon)."]}}